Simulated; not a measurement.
{"formula": "AgCd2GaTe4", "space_group": "I-42m", "property": "Bader charges", "method": {"name": "r²SCAN+rVV10, with Bader's analysis of the density", "program": "our DFT code", "known_error": "In our tests on over 100 crystals, our DFT code's and VASP's mean charges of an element differed by 0.01 e in the median, and by about 0.3 e at most, in perchlorates, where our DFT code's match a calculation with all the electrons."}, "notes": ["A Bader charge is not an oxidation state: in a salt it's usually smaller, and in an alloy it also counts how the atoms share the space.", "Our own script averages the atoms' charges, and gives any maximum of the density on a bond between two like atoms of a non-metal or metalloid to those atoms.", "The values leave out spin–orbit coupling.", "The remaining notes are on the crystal's structure and ground state.", "r²SCAN+rVV10 puts Cu's and Ag's filled d levels too high, so such a compound's gap is typically 0.6 to 1.1 eV too narrow, and can close.", "With spin–orbit coupling a gap in r²SCAN+rVV10 is usually too narrow, so it needn't be nearer the real one than the gap without."], "structure": {"cell": {"a": 6.426, "c": 12.538}, "sites": [["Ag", "2a", 0, 0, 0], ["Cd", "4d", 0, 0.5, 0.25], ["Ga", "2b", 0, 0, 0.5], ["Te", "8i", 0.2396, 0.2396, 0.3823]], "relaxed_in": "r²SCAN+rVV10", "starting_structure": "a guess, made by putting other elements into another crystal's structure, and relaxing or resizing it with learned potentials"}, "values": {"mean_charges_e": {"Ag": 0.16, "Cd": 0.59, "Ga": 0.74, "Te": -0.52}, "mean_basin_volumes_Å3": {"Ag": 25.7, "Cd": 24.3, "Ga": 18.1, "Te": 41.6}}, "ground_state": {"method": "r²SCAN+rVV10", "program": "our DFT code", "energy_above_hull_meV_per_atom": 6, "magnetic_order": "none"}, "run_times": {"this_property": ["Our DFT code, r²SCAN+rVV10 single point with Bader charges (8 atoms, 147 k-points): 31 s on 4 vCPUs (Intel Xeon)."]}}